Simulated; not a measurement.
{"formula": "Rb2SnO2", "space_group": "P-1", "property": "Bader charges", "method": {"name": "r²SCAN, with Bader's analysis of the density", "program": "our DFT code", "known_error": "In our tests on over 100 crystals, our DFT code's and VASP's mean charges of an element differed by 0.01 e in the median, and by about 0.3 e at most, in perchlorates, where our DFT code's match a calculation with all the electrons."}, "notes": ["A Bader charge is not an oxidation state: in a salt it's usually smaller, and in an alloy it also counts how the atoms share the space.", "Our own script averages the atoms' charges, and gives any maximum of the density on a bond between two like atoms of a non-metal or metalloid to those atoms.", "The values leave out spin–orbit coupling.", "The remaining notes are on the crystal's structure and ground state.", "The gap in r²SCAN is typically 20 to 30% too narrow, by our tests."], "values": {"mean_charges_e": {"Rb": 0.81, "Sn": 1.13, "O": -1.38}, "mean_basin_volumes_Å3": {"Rb": 27.6, "Sn": 32.0, "O": 18.0}}, "structure": {"cell": {"a": 7.422, "b": 7.752, "c": 10.324, "alpha": 76.44, "beta": 71.33, "gamma": 61.57}, "sites": [["Rb", "2i", 0.0062, 0.0605, 0.1923], ["Rb", "2i", 0.0393, 0.5743, 0.1371], ["Rb", "2i", 0.4812, 0.4569, 0.8212], ["Rb", "2i", 0.4937, 0.7517, 0.4893], ["Sn", "2i", 0.0074, 0.3056, 0.4711], ["Sn", "2i", 0.4498, 0.9442, 0.8827], ["O", "2i", 0.1647, 0.4877, 0.3828], ["O", "2i", 0.1988, 0.5929, 0.6461], ["O", "2i", 0.2861, 0.7898, 0.9828], ["O", "2i", 0.3138, 0.1791, 0.0084]], "relaxed_in": "r²SCAN", "starting_structure": "a guess, made by putting other elements into another crystal's structure, and relaxing or resizing it with learned potentials"}, "ground_state": {"method": "r²SCAN", "program": "our DFT code", "energy_above_hull_meV_per_atom": 0, "magnetic_order": "none"}, "run_times": {"this_property": ["Our DFT code, r²SCAN single point with Bader charges (20 atoms, 90 k-points): 25 s on 16 vCPUs (Intel Xeon)."]}}